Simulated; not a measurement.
{"reaction": "Cu(iPr-amd) + BCl3 → CuCl + BCl2N(C(CH3)(NCH(CH3)2))(CH(CH3)2)", "what": "Exchange of ligands in the gas: iPr-amd on Cu changes places with Cl on the B of BCl3.", "abbreviations": {"iPr-amd": "N,N'-diisopropylacetamidinate, C8H17N2"}, "about": "One reaction of two uncharged molecules in the gas. The first is a precursor for atomic layer or chemical vapour deposition, a fragment of one or the product of its earlier exchanges, and the other a co-reactant, etchant, by-product or radical that it may meet. Such reactions run where doses overlap, and are only analogues of those on a surface. The reaction was listed by rule, so the same pair may react faster in another way, and its molecules may never have been made. Each is taken as a monomer, though some, such as BH3 and many of Al's, dimerise. Formulas show which atoms are joined, and no multiple bonds.", "method": {"program": "PySCF 2.15.1, in Gaussian basis sets with density fitting. Elements beyond Kr have scalar-relativistic core potentials, and lighter ones no relativity.", "search": "The learned potential OrbMol-v2 searched each molecule's shapes, conformers and spins. It sought the path from random guesses with the bonds half made, and by drawing the free molecules together, and followed each saddle down on both sides. Isomers of one complex are taken to interconvert freely.", "structures": "The lowest few forms of each molecule and the lowest path's saddles were relaxed in ωB97X-D3(BJ), in def2-TZVP with def2-SVP on C and H. So were that path's intermediates, and the reactants' complex and the deepest one where the potential binds them by over 34 kJ/mol, in one whole spin. That functional also gave the harmonic vibrations (by finite differences), the dipoles, the Mayer bond orders and the Hirshfeld charges, whose free atoms are spherical, spin-restricted Hartree–Fock ones.", "energies": "Single points on those structures in def2-TZVPD, with no counterpoise correction. ωB97M-V is the main method, and each molecule has the spin that is lowest in it. Open shells are unrestricted, and so is a singlet saddle, pair's complex or molecule with a partly filled d shell, where ωB97X-D3(BJ) finds that lower. Those states were tested for stability only in that functional, from which the others start. The d⁰ molecules of Cr, Ru and Os were tested too, unless a doubt says otherwise, but are taken as open shells only where all four functionals prefer that by 8 kJ/mol or more, since exact exchange favours it. Other singlet molecules are restricted and untested. r²SCAN has no exact exchange, and usually puts barriers too low. Spin–orbit coupling is left out, but for the levels of free O, OH and halogen atoms, which are from separate first-order PBE0 runs in our DFT code.", "thermal_terms": "Ideal gases at 1 bar, of rigid rotors with unscaled harmonic vibrations, each in one conformer. The entropy of modes under about 100 cm⁻¹ is damped by Grimme's formula. All the methods share these terms.", "rates": "Transition-state theory from the free reactants over each saddle, with Eckart's tunnelling. That is in series with their meeting, as hard spheres 5 Å across, and with the products' parting, by detailed balance with such a meeting (or for a single product, with its falling apart at kT/h). They're forward rates, in the limit of high pressure, with any complex in a steady state. An error of 10 kJ/mol changes one eightfold at 300 °C. The shared entropies' error can be tenfold too, and isn't in the spread."}, "known_errors": ["Against measurements on small molecules, ωB97M-V missed three of our five marks. Its reaction enthalpies are off by 7 kJ/mol on average (8%) in 27 cases with no transition metal, which passed, and by 20 (24%) in 14 with one, which missed. Its 16 rates of abstraction are off threefold on average, which passed. Its 12 other rates are off twentyfold, and their changes between like cases by 106%, which missed. The worst are its only two of transition metals: Ti(NMe2)4 with NH3 is ten million times too slow, for no known reason, and Fe(CO)4 with H2, which changes spin, 20,000 times too fast. Its 20 activation energies are off by 7 kJ/mol (42%), which missed. In that order CCSD(T), which lacks that Ti case, is off by 6%, 16%, elevenfold, eightfold and 21%. Four more cases have no calculated rate. Nearly all the rates are of silanes and germanes, and none is of Mo, W, Ru, Rh or Ir, nor of an exchange between centres, a silylation, an addition to an oxo or a transfer of O.", "In 47 random cases with a rate, most of them small, a separate search from other random starts gave one over ten times higher in 1 (2%), by 300,000 times, and over ten times lower in 2.", "DFT refines only the potential's lowest saddle for a stage, unless that fails. "], "molecules": {"Cu(iPr-amd)": {"spin": "singlet", "reacting_bonds": ["Cu–N 2.02 Å, order 0.49; summed over that group's 2 donor atoms, 0.97"], "charges_e": ["Cu +0.36"], "dipole_D": 0.46, "symmetry_number": 2}, "BCl3": {"spin": "singlet", "reacting_bonds": ["B–Cl 1.74 Å, order 1.33"], "charges_e": ["B +0.16"], "dipole_D": 0.0, "symmetry_number": 6}, "CuCl": {"spin": "singlet", "reacting_bonds": ["Cu–Cl 2.08 Å, order 0.94"], "charges_e": ["Cu +0.42"], "dipole_D": 5.57, "symmetry_number": 1}, "BCl2N(C(CH3)(NCH(CH3)2))(CH(CH3)2)": {"spin": "singlet", "reacting_bonds": ["B–N 1.57 Å, order 0.82; summed over that group's 2 donor atoms, 1.65"], "charges_e": ["B +0.12"], "dipole_D": 6.17, "symmetry_number": 2}}, "reaction_enthalpy_at_298_K_kJ_mol": {"ωB97M-V": -132.8, "PW6B95-D3(BJ)": -129.3, "PBE0-D3(BJ)": -132.7, "r²SCAN-D4": -111.3, "range": "21.5 kJ/mol, 17% of their mean size", "signs": "agree"}, "of_which_zero_point_kJ_mol": 5.8, "reaction_entropy_at_298_K_J_mol_K": -18.2, "ωB97M-V_reaction_free_energy_at_1_bar_kJ_mol": {"100 °C": -125.6, "200 °C": -123.3, "300 °C": -120.8, "400 °C": -118.3}, "paths": [{"whole_spin": "singlet", "tries": 112, "path": "The lowest found. A lower one may exist.", "stages": [{"no_barrier": "On the potential the free reactants can fall together into the products' complex with no barrier. ωB97X-D3(BJ) single points at 27 places on that approach, from +4 to -302 kJ/mol over those molecules in their lowest spins, show none over 4 kJ/mol, though one between two of them wouldn't show, and that functional and basis tend to bind more than ωB97M-V does."}], "lowest_complexes_found": [{"what": "the products' complex", "enthalpy_over_the_free_reactants_at_298_K_kJ_mol": {"ωB97M-V": -288.7, "PW6B95-D3(BJ)": -289.9, "PBE0-D3(BJ)": -293.3, "r²SCAN-D4": -288.3, "range": "5.0 kJ/mol, 2% of their mean size", "signs": "agree"}, "entropy_at_298_K_J_mol_K": -174.1, "parting": ["Cu–N 2.81 Å, order 0.00", "B–Cl 4.59 Å, order 0.00"], "forming": ["Cu–Cl 2.12 Å, order 0.86", "B–N 1.56 Å, order 0.83; summed over that group's 2 donor atoms, 1.71"], "other_bonds_between_the_two": ["Cu–Cl 2.22 Å, order 0.56"], "charge_on_the_first_reactants_atoms_e": 0.54}, {"what": "the reactants' complex", "enthalpy_over_the_free_reactants_at_298_K_kJ_mol": {"ωB97M-V": -90.7, "PW6B95-D3(BJ)": -99.9, "PBE0-D3(BJ)": -109.7, "r²SCAN-D4": -147.8, "range": "57.1 kJ/mol, 51% of their mean size", "signs": "agree"}, "entropy_at_298_K_J_mol_K": -173.4, "parting": ["Cu–N 1.94 Å, order 0.67; summed over that group's 2 donor atoms, 1.16", "B–Cl 1.84 Å, order 0.97"], "forming": ["Cu–Cl 2.20 Å, order 0.50", "B–N 3.30 Å, order 0.02; summed over that group's 2 donor atoms, 0.06"], "other_bonds_between_the_two": ["Cu–B 2.07 Å, order 0.44"], "charge_on_the_first_reactants_atoms_e": 0.13}]}], "rates": {"no_saddle": "The methods enter only by the reaction's free energy, so their agreement says nothing of the rate's error.", "°C": [100, 200, 300, 400], "log10_rate_constant_cm3_per_molecule_and_s": {"hard spheres": [-9.6, -9.5, -9.5, -9.5]}, "ωB97M-V_log10_chance_per_collision": [0.0, 0.0, 0.0, 0.0], "ωB97M-V_limited_at_300_°C_by": "the reactants' meeting, so this is only a ceiling, and the need to line up can make the real rate far lower"}, "doubts": ["Some of these results are doubtful; see the notes after them."], "notes_on_the_results": {"doubts": ["At 100 °C and 1 bar a complex's free energy in ωB97M-V is 97 kJ/mol under both the free reactants' and the products'. So once collisions have cooled it the pair can be held there, and the products may come far more slowly than this rate, which counts only free reactants."]}, "run_times": ["search over shapes, conformers and spins, with the learned potential OrbMol-v2, 2 runs (28 to 30 atoms): 116 to 295 s each on 16 vCPUs (AMD EPYC).", "ωB97X-D3(BJ) relaxations and vibrations, and single points in four functionals, in PySCF, 3 runs (2 to 30 atoms): 22 to 6,276 s each on 16 vCPUs (AMD EPYC).", "search over shapes, conformers and spins, with the learned potential OrbMol-v2, 2 runs (2 to 4 atoms): 8 to 11 s each on 4 vCPUs (AMD EPYC).", "ωB97X-D3(BJ) relaxations and vibrations, and single points in four functionals, in PySCF (4 atoms): 66 s on 4 vCPUs (AMD EPYC).", "search for a reaction's path, with the learned potential OrbMol-v2 (32 atoms): 938 s on 16 vCPUs (Intel Xeon).", "ωB97X-D3(BJ) single points along a path, in PySCF (32 atoms): 2,067 s on 32 vCPUs (AMD EPYC).", "ωB97X-D3(BJ) relaxation of a complex, its vibrations, and single points in four functionals, in PySCF, 2 runs (32 atoms): 5,147 to 6,074 s each on 32 vCPUs (AMD EPYC)."]}